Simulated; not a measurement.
{"material": "amorphous Si₆₇La₃₃ oxynitride with 20% N", "family": "silicate, aluminate and oxynitride glasses", "design": {"Al": 0, "Mg": 0, "Sr": 0, "La": 33, "Y": 0, "Sc": 0, "Ta": 0, "Ti": 0, "nitrogen": 20}, "nominal_atomic_percent": {"Si": 25.11, "La": 12.37, "O": 50.02, "N": 12.5}, "method": "One small cell of this glass, which a learned potential quenched from the melt. r²SCAN in the DFT code relaxed the atoms without spin, in a cell whose volume the potential had set, and HSE06 was run on the result. A gap lies between a cell's highest filled and lowest empty levels at Γ, so tail and defect states count. The formation energy is from the elements' crystals and O₂ and N₂ molecules, with no correction. The quench is many orders of magnitude faster than any real melt's, and the glass has no hydrogen or pores, so a deposited film may be denser or lighter. This composition may crystallise, unmix or lose nitrogen when it is really melted.", "check_against_measurements": "None of these values has been checked against measurements.", "atoms_in_the_cell": {"La": 10, "N": 10, "O": 40, "Si": 20}, "shows_crystalline_order": false, "formation_energy_ev_per_atom": -2.794, "r2scan_gap_ev": 3.448, "hse06_gap_ev": 4.419, "relaxation": {"converged": true, "steps": 7, "energy_change_ev": -0.127, "largest_force_left_ev_per_angstrom": 0.043}, "structure_from_the_learned_potential": {"cubic_cell_side_angstrom": 10.419, "positions_angstrom": {"La": [[9.363, 9.402, 4.206], [7.743, 2.833, 7.248], [6.711, 8.492, 0.905], [0.354, 7.813, 8.221], [2.581, 9.756, 2.524], [4.883, 1.491, 4.947], [4.034, 5.597, 2.343], [6.844, 7.665, 7.496], [10.013, 0.693, 0.262], [7.419, 5.939, 3.813]], "N": [[0.864, 5.092, 5.595], [2.283, 6.773, 3.746], [1.012, 10.367, 8.705], [8.797, 4.248, 5.018], [4.412, 7.346, 8.317], [0.333, 9.445, 1.917], [2.414, 0.928, 0.517], [3.699, 5.418, 6.372], [10.382, 4.975, 2.839], [2.1, 7.708, 6.585]], "O": [[9.495, 4.086, 7.603], [7.193, 6.628, 9.77], [9.12, 8.851, 10.323], [0.172, 6.814, 0.753], [6.251, 9.476, 9.172], [2.873, 6.001, 10.205], [5.587, 7.367, 3.242], [0.003, 7.266, 4.556], [3.867, 0.272, 8.657], [7.157, 8.425, 4.955], [4.905, 2.104, 0.641], [2.539, 8.687, 9.884], [8.09, 0.118, 2.483], [9.215, 6.537, 6.895], [3.092, 3.476, 1.844], [2.436, 3.015, 6.163], [3.037, 3.315, 9.661], [6.465, 5.723, 6.231], [8.604, 7.714, 2.279], [5.24, 4.703, 4.179], [0.538, 1.17, 6.191], [6.166, 1.66, 8.864], [1.413, 9.378, 4.502], [9.685, 9.421, 6.858], [6.405, 2.039, 3.346], [6.432, 5.443, 1.605], [4.875, 9.769, 3.866], [7.482, 1.856, 0.754], [5.526, 3.284, 6.407], [6.65, 3.951, 9.801], [0.557, 2.628, 4.126], [4.77, 7.89, 5.793], [1.705, 4.937, 8.092], [8.903, 2.673, 2.679], [9.168, 1.227, 8.272], [8.774, 4.851, 0.628], [4.517, 7.684, 0.756], [0.828, 4.382, 0.175], [2.658, 1.198, 4.332], [5.809, 0.235, 6.775]], "Si": [[5.478, 0.221, 8.348], [6.248, 2.439, 10.282], [2.5, 10.355, 9.503], [10.337, 0.379, 7.494], [1.562, 1.976, 5.208], [1.648, 7.87, 4.969], [10.25, 5.248, 1.128], [5.573, 8.443, 4.465], [2.127, 4.645, 9.635], [7.629, 1.662, 2.423], [3.686, 7.127, 6.818], [9.733, 3.59, 3.75], [3.676, 7.448, 9.801], [7.249, 5.269, 0.217], [9.829, 8.21, 1.267], [5.198, 4.779, 5.814], [3.28, 2.426, 0.638], [0.845, 5.887, 4.038], [9.674, 5.055, 6.322], [2.207, 4.611, 6.536]]}}, "structure_relaxed_by_dft": {"cubic_cell_side_angstrom": 10.419, "positions_angstrom": {"La": [[9.378, 9.398, 4.165], [7.743, 2.818, 7.247], [6.683, 8.428, 0.919], [0.367, 7.82, 8.249], [2.574, 9.741, 2.563], [4.857, 1.479, 5.001], [4.03, 5.582, 2.349], [6.848, 7.682, 7.481], [10.008, 0.684, 0.278], [7.427, 5.964, 3.838]], "N": [[0.869, 5.078, 5.561], [2.287, 6.797, 3.737], [1.017, 10.377, 8.718], [8.795, 4.246, 5.01], [4.426, 7.329, 8.296], [0.34, 9.439, 1.917], [2.439, 0.91, 0.52], [3.707, 5.418, 6.317], [10.413, 4.966, 2.827], [2.107, 7.696, 6.581]], "O": [[9.505, 4.049, 7.575], [7.231, 6.619, 9.737], [9.131, 8.842, 10.321], [0.173, 6.824, 0.761], [6.241, 9.48, 9.23], [2.832, 6.017, 10.16], [5.579, 7.401, 3.213], [10.408, 7.249, 4.546], [3.885, 0.273, 8.65], [7.15, 8.438, 4.942], [4.874, 2.191, 0.691], [2.555, 8.685, 9.845], [8.154, 0.143, 2.435], [9.227, 6.52, 6.893], [2.997, 3.466, 1.876], [2.433, 3.007, 6.129], [3.022, 3.321, 9.677], [6.472, 5.731, 6.239], [8.612, 7.716, 2.279], [5.279, 4.725, 4.17], [0.509, 1.173, 6.202], [6.164, 1.669, 8.908], [1.375, 9.374, 4.527], [9.691, 9.41, 6.884], [6.475, 1.983, 3.465], [6.439, 5.497, 1.58], [4.868, 9.781, 3.866], [7.422, 1.901, 0.809], [5.539, 3.289, 6.384], [6.637, 3.971, 9.809], [0.537, 2.6, 4.126], [4.769, 7.898, 5.772], [1.715, 4.909, 8.053], [8.911, 2.69, 2.673], [9.158, 1.197, 8.283], [8.777, 4.856, 0.639], [4.49, 7.651, 0.738], [0.816, 4.406, 0.128], [2.64, 1.171, 4.342], [5.872, 0.228, 6.82]], "Si": [[5.5, 0.224, 8.383], [6.214, 2.47, 10.31], [2.518, 10.35, 9.495], [10.333, 0.374, 7.511], [1.541, 1.957, 5.212], [1.617, 7.864, 4.984], [10.263, 5.257, 1.116], [5.57, 8.454, 4.446], [2.122, 4.648, 9.598], [7.635, 1.67, 2.45], [3.692, 7.12, 6.796], [9.74, 3.595, 3.752], [3.673, 7.437, 9.772], [7.26, 5.278, 0.21], [9.828, 8.214, 1.263], [5.22, 4.775, 5.805], [3.234, 2.444, 0.663], [0.855, 5.896, 4.013], [9.68, 5.043, 6.317], [2.221, 4.607, 6.499]]}}, "run_times": ["a learned potential's quench at 7 K/ps in LAMMPS, 4 melts to a run, 4 runs (398 to 400 atoms): 3,333 to 3,548 s each on 4 vCPUs (AMD EPYC).", "a learned potential's quench of 6 small cells in LAMMPS (80 atoms): 241 s on 4 vCPUs (AMD EPYC).", "r²SCAN relaxation, 6 runs (80 atoms): 29 to 92 s each on 16 vCPUs (AMD EPYC, Intel Xeon).", "r²SCAN single point, 6 runs (80 atoms): 7 to 10 s each on 16 vCPUs (AMD EPYC).", "HSE06 single point, 6 runs (80 atoms): 14 to 22 s each on 16 vCPUs (AMD EPYC)."]}